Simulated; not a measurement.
{"material": "Pnma YFeO₃(100) on Fd-3m C(100)", "family": "junctions of semiconductors and insulators", "design": {"substrate": "C", "film": "YFeO3", "fit": 1}, "method": "One abrupt interface between two stoichiometric slabs in vacuum, at 0 K, with the film strained to the substrate. Indices are on the axes of each space group's standard setting. Each crystal was relaxed beforehand in r²SCAN+rVV10 in VASP. The learned potential PET-MAD ranked its faces and endings, and with D3 chose the arrangement, and but for magnetic metals and some other magnets set the film's thinning and inner displacements and each slab's far face, which DFT holds as they are. r²SCAN+rVV10 in our DFT code (PAW, 480 eV, dipole correction) relaxed up to 6 Å on each side of the interface, and the same atoms of each slab alone, for up to three pairs of endings. The values are those of the pair with the highest work of separation less the cost of its two cuts, which is the potential's less what the bare slabs gain in DFT. A further search with PET-MAD and D3 then tried the film's other turns and mirror images, with the endings that had ranked first. The best placing of each was relaxed in the same way. They're ranked against single points of the first search's leading pair on that build. Another orientation is ranked by its joined cell's energy, as far as that holds with and without the change in the bare film's. A lead of under 0.05 J/m² counts as a tie, or under 0.2 where a cell has rearranged. Band edges are those of the unstrained bulk crystals in HSE06, plus any spin–orbit shift, lined up by the atoms' potentials in each slab's middle, and followed to the interface along any field there.", "check_against_measurements": {"summary": "The valence offsets were compared with published measurements on 103 pairs, whatever face was measured, and the conduction offsets on 40, many of them derived from measured gaps. They were 0.91 and 0.93 eV off (root mean square). Half of the valence offsets were within 0.38 eV, but 19 missed by over 1 eV, and the worst by 3.9 eV. Sorted afterwards, those with a face that is said to be made neutral by a partly filled plane, or with a warning of a field, did no better than predicting no change, and those with a gap of over 6 eV were about 1.2 eV off. The work and the dipole are unchecked. About a fifth of the library was added after this comparison: most of its magnets, ordered alloys and semimetals, every crystal of over 24 atoms, and those with Pr, Nd or a noble gas.", "properties": {"valence offset": {"bar": "missed, with a mean error in a change of 0.92 eV, against a bar of 0.35 and 1.76 for predicting no change", "least_change_taken_as_resolved": "0.95 eV"}, "conduction offset": {"bar": "missed, with a mean error in a change of 0.70 eV, against a bar of 0.35 and 1.42 for predicting no change", "least_change_taken_as_resolved": "0.95 eV"}}}, "known_limit": "Our DFT code often warns that a k-mesh, which is shifted off Γ, lacks the crystal's symmetry. For 107 bulk crystals with that warning, the HSE06 gaps were within 0.1 eV of VASP's. Its effect on the slabs is untested.", "warnings": ["HSE06 can miss a magnet's gap by over 1 eV. It makes those of iron(III)'s and chromium(III)'s oxides too wide, and those of manganese(II)'s compounds too narrow.", "Nothing tests how far the two crystals would react in time, or whether this interface could be grown. Other faces, endings or oxygen contents can give very different values."], "caution": "Some of these results are doubtful; see the notes after them.", "substrate": {"formula": "C", "space_group": "Fd-3m", "lattice_lengths_A": [3.559, 3.559, 3.559], "face": "(100)", "cells_in_the_ending": 1, "outer_planes_before_relaxing": "C, C at 0.9 Å, C at 1.8 Å, C at 2.7 Å", "hse06_gap_eV": 5.3, "r2scan_rvv10_gap_without_spin_orbit_coupling_eV": 4.34, "spin_orbit_coupling_included": false, "bare_ionisation_energy_eV": 6.67, "bare_electron_affinity_eV": 1.37}, "film": {"formula": "YFeO3", "space_group": "Pnma", "lattice_lengths_A": [5.588, 7.568, 5.253], "face": "(100)", "cells_in_the_ending": 1, "outer_planes_before_relaxing": "O₂, YO at 0.8 Å, Fe₂O at 1.2 Å, Y at 1.5 Å", "on_the_relaxed_bare_face": "each element's outermost atom lies at a depth of 0.0 Å for O, 0.5 Å for Y and 1.0 Å for Fe", "space_group_note": "The group is that without the spins. The cell was relaxed in a magnetic order of lower symmetry.", "note": "The lattice lengths are the unstrained crystal's, and the bare levels the strained film's.", "hse06_gap_eV": 3.63, "r2scan_rvv10_gap_without_spin_orbit_coupling_eV": 1.64, "spin_orbit_coupling_included": false, "bare_ionisation_energy_eV": 6.76, "bare_electron_affinity_eV": 3.13}, "fit": "1 cell of YFeO₃(100) on 6 of C(100), with [001] along [011], in 38.0 Å² and 188 atoms; the film is strained by −0.2% and −4.2% in the plane and +2.1% along its normal", "values": {"valence_offset_eV": -1.17, "conduction_offset_eV": -2.85, "work_of_separation_J_per_m2": 2.2, "shortest_distance_across_A": 1.42, "interface_dipole_eV": -1.08, "alignment": "staggered (type II), with the lower conduction edge in YFeO₃ and the higher valence edge in C"}, "standard_errors": {}, "definitions": {"valence_offset_eV": "The film's valence edge less the substrate's.", "conduction_offset_eV": "The film's conduction edge less the substrate's.", "work_of_separation_J_per_m2": "The energy to part the interface into two relaxed slabs, with the film still strained.", "shortest_distance_across_A": "The shortest distance between an atom of the substrate and one of the film.", "interface_dipole_eV": "How far joining raises the film's levels against the substrate's, from where a common vacuum level puts them."}, "search": ["the learned potential PET-MAD, with D3's dispersion, relaxed 32 placings in its first search and 32 more in its further one, and has a work of separation of 2.00 J/m² for the reported placing", "C ends, before relaxing and in one cell of its face, in C, C at 0.9 Å, C at 1.8 Å, C at 2.7 Å", "YFeO₃ ends, before relaxing and in one cell of its face, in O₂, YO at 0.8 Å, Fe₂O at 1.2 Å, Y at 1.5 Å", "the far face of C, away from the interface, is capped with hydrogen, which the count of atoms includes", "the potential has no spin, and was given Ga in place of Fe"], "other_endings": null, "bonding": "shortest distance across 1.42 Å (O–C, the film's atom first); contacts within 1.17 times their covalent radii and 0.7 Å of both atoms' shortest: O–C 5.3 per nm² at 1.42 Å, Fe–C 5.3 per nm² at 2.16 Å, Y–C 5.3 per nm² at 2.49–3.04 Å", "magnetism": ["bulk YFeO₃ is antiferromagnetic, with 4.0 µB on Fe, which came lowest from 4 collinear starts in VASP's r²SCAN before it was relaxed, by 82 meV for each magnetic atom; longer and non-collinear orders weren't tried, and the real crystal's may differ", "in our DFT code's spheres, which differ from VASP's, its magnetic atoms nearest the interface have 3.5 µB on Fe, against 3.6 µB on Fe at the bare face; inside the slab they have 3.8 µB on Fe", "YFeO₃'s cells are counted as magnetic ones, and its slab's moments needn't cancel", "YFeO₃'s edges leave out spin–orbit coupling", "with spins started as in the bulk, the joined cell has 0.0 µB, and its parts 0.0"], "moments_of_the_structures_atoms_bohr_magnetons": [-0.0, -0.0, -0.0, -0.0, 0.0, 0.0, 0.0, -0.0, 0.0, -0.0, -0.0, -0.0, -0.0, 0.0, -0.0, 0.07, -0.0, -0.0, 0.0, -0.0, -0.0, 0.0, -0.0, 0.0, 0.0, 0.0, -0.0, 0.0, 0.0, 0.0, 0.0, -0.0, 0.0, -0.07, 0.0, 0.0, 0.0, -0.0, 0.0, -0.0, -0.0, -0.0, -0.0, 0.0, 0.0, 0.0, 0.0, -0.0, -0.0, -0.0, 0.0, -0.0, -0.0, -0.0, -0.0, -0.0, -0.0, 0.0, -0.0, -0.0, 0.0, -0.0, -0.0, -0.0, -0.0, -0.0, -0.0, 0.0, 0.0, 0.01, 0.0, -0.0, 0.0, -0.0, -0.0, -0.0, 0.0, -0.0, -0.0, 0.0, 0.0, 0.0, -0.0, 0.0, 0.0, -0.0, 0.0, -0.01, -0.0, 0.0, -0.0, 0.0, -0.0, -0.0, 0.0, 0.0, -0.0, 0.0, 0.0, 0.0, 0.0, 0.0, -0.0, -0.0, -0.0, -0.0, 0.0, -0.0, 0.18, -0.18, 0.0, 0.0, -3.56, 3.56, -0.0, -0.0, -0.01, 0.01, 0.05, -0.05, -0.0, -0.0, 3.7, -3.7, 0.0, -0.0, -0.01, 0.01, 0.02, -0.02, -0.0, 0.0, -3.75, 3.75, -0.0, 0.0, 0.02, -0.02, -0.02, 0.02, -0.0, -0.0, 3.75, -3.75, 0.0, -0.0, -0.02, 0.02, 0.02, -0.02, -0.0, 0.0, -3.75, 3.75, -0.0, 0.0, 0.02, -0.02, -0.02, 0.02, -0.0, 0.0, 3.75, -3.75, 0.0, -0.0, 0.0, -0.0, 0.02, -0.02, -0.0, -0.0, -3.72, 3.72, 0.0, 0.0, 0.1, -0.1, -0.02, 0.02, -0.0, 0.0, 3.51, -3.51, -0.0, -0.0, -0.06, 0.06], "structure": {"cell_A": [[5.033, 0.0, 0.0], [0.0, 7.549, 0.0], [0.0, 0.0, 50.4]], "symbols": "C C C C C C C C C C C C C C C C H H C C C C C C C C C C C C C C C C H H C C C C C C C C C C C C C C C C H H C C C C C C C C C C C C C C C C H H C C C C C C C C C C C C C C C C H H C C C C C C C C C C C C C C C C H H O O Y O Fe Fe O Y O O O O Y O Fe Fe O Y O O O O Y O Fe Fe O Y O O O O Y O Fe Fe O Y O O O O Y O Fe Fe O Y O O O O Y O Fe Fe O Y O O O O Y O Fe Fe O Y O O O O Y O Fe Fe O Y O O", "substrate_atoms": 108, "positions_from_the_learned_potential_A": [[0.15, 1.26, 7.59], [5.03, 0.0, 8.42], [1.26, 0.0, 9.32], [1.26, 1.26, 10.21], [5.03, 1.26, 11.09], [0.0, 0.0, 11.98], [1.26, 0.0, 12.87], [1.26, 1.26, 13.76], [0.0, 1.26, 14.65], [0.0, 0.0, 15.54], [1.26, 0.0, 16.43], [1.27, 1.27, 17.31], [0.0, 1.28, 18.16], [5.02, 0.03, 18.97], [1.17, 0.01, 19.98], [0.83, 1.21, 20.88], [4.79, 1.26, 6.57], [1.15, 1.26, 7.34], [0.15, 3.78, 7.59], [5.03, 2.52, 8.42], [1.26, 2.52, 9.32], [1.26, 3.77, 10.21], [5.03, 3.77, 11.09], [0.0, 2.52, 11.98], [1.26, 2.52, 12.87], [1.26, 3.77, 13.76], [0.0, 3.77, 14.65], [0.0, 2.52, 15.54], [1.26, 2.52, 16.43], [1.27, 3.77, 17.32], [0.01, 3.76, 18.15], [0.01, 2.52, 19.05], [1.18, 2.52, 20.08], [0.83, 3.84, 20.87], [4.79, 3.78, 6.57], [1.15, 3.77, 7.34], [0.15, 6.29, 7.59], [5.03, 5.03, 8.42], [1.26, 5.03, 9.32], [1.26, 6.29, 10.21], [5.03, 6.29, 11.09], [0.0, 5.03, 11.98], [1.26, 5.03, 12.87], [1.26, 6.29, 13.76], [0.0, 6.29, 14.65], [0.0, 5.03, 15.54], [1.26, 5.03, 16.43], [1.27, 6.28, 17.3], [5.03, 6.3, 18.13], [5.03, 5.01, 18.96], [1.17, 5.03, 19.97], [0.69, 6.3, 20.57], [4.79, 6.29, 6.57], [1.15, 6.29, 7.34], [2.66, 1.26, 7.59], [2.51, 0.0, 8.42], [3.77, 0.0, 9.32], [3.78, 1.26, 10.21], [2.52, 1.26, 11.09], [2.52, 0.0, 11.98], [3.77, 0.0, 12.87], [3.77, 1.26, 13.76], [2.52, 1.26, 14.65], [2.52, 0.0, 15.54], [3.77, 0.0, 16.43], [3.77, 1.27, 17.32], [2.51, 1.26, 18.27], [2.51, 7.55, 19.17], [3.87, 0.01, 19.97], [4.21, 1.22, 20.83], [2.27, 1.26, 6.57], [3.67, 1.26, 7.34], [2.66, 3.78, 7.59], [2.51, 2.52, 8.42], [3.77, 2.52, 9.32], [3.78, 3.77, 10.21], [2.52, 3.77, 11.09], [2.52, 2.52, 11.98], [3.77, 2.52, 12.87], [3.77, 3.77, 13.76], [2.52, 3.77, 14.65], [2.52, 2.52, 15.54], [3.77, 2.52, 16.43], [3.77, 3.77, 17.32], [2.52, 3.77, 18.27], [2.52, 2.52, 19.22], [3.87, 2.52, 20.05], [4.22, 3.82, 20.83], [2.27, 3.78, 6.57], [3.67, 3.77, 7.34], [2.66, 6.29, 7.59], [2.51, 5.03, 8.42], [3.77, 5.03, 9.32], [3.78, 6.29, 10.21], [2.52, 6.29, 11.09], [2.52, 5.03, 11.98], [3.77, 5.03, 12.87], [3.77, 6.29, 13.76], [2.52, 6.29, 14.65], [2.52, 5.03, 15.54], [3.77, 5.03, 16.43], [3.77, 6.29, 17.3], [2.51, 6.29, 18.24], [2.52, 5.04, 19.18], [3.87, 5.03, 19.96], [4.32, 6.29, 20.67], [2.27, 6.29, 6.57], [3.67, 6.29, 7.34], [1.08, 4.55, 43.83], [1.08, 0.49, 43.83], [1.84, 2.52, 43.29], [3.93, 6.3, 43.17], [4.53, 0.52, 42.82], [4.52, 4.52, 42.82], [4.67, 2.52, 42.93], [1.83, 6.3, 42.66], [2.89, 4.01, 41.84], [2.89, 1.03, 41.84], [0.33, 4.79, 41.12], [0.33, 0.25, 41.12], [4.27, 2.52, 40.56], [2.44, 6.29, 40.34], [1.94, 0.61, 40.12], [1.94, 4.43, 40.12], [1.41, 2.52, 39.99], [4.55, 6.29, 39.66], [3.48, 3.99, 39.01], [3.48, 1.05, 39.01], [0.97, 4.8, 38.38], [0.97, 0.24, 38.38], [2.02, 2.52, 37.74], [3.89, 6.29, 37.5], [4.42, 0.63, 37.29], [4.42, 4.41, 37.29], [4.94, 2.52, 37.08], [1.78, 6.3, 36.84], [2.83, 4.01, 36.2], [2.83, 1.02, 36.21], [0.31, 4.8, 35.52], [0.31, 0.24, 35.53], [4.29, 2.52, 34.89], [2.43, 6.3, 34.65], [1.9, 0.63, 34.44], [1.9, 4.41, 34.44], [1.37, 2.52, 34.23], [4.53, 6.29, 33.99], [3.49, 4.01, 33.35], [3.49, 1.03, 33.35], [0.97, 4.8, 32.67], [0.97, 0.24, 32.67], [2.02, 2.52, 32.03], [3.89, 6.29, 31.8], [4.42, 0.63, 31.59], [4.42, 4.41, 31.59], [4.94, 2.52, 31.38], [1.78, 6.3, 31.14], [2.83, 4.01, 30.5], [2.83, 1.02, 30.5], [0.31, 4.8, 29.82], [0.31, 0.24, 29.82], [4.29, 2.52, 29.18], [2.43, 6.3, 28.94], [1.9, 0.63, 28.73], [1.9, 4.41, 28.73], [1.37, 2.52, 28.52], [4.53, 6.29, 28.29], [3.49, 4.01, 27.65], [3.49, 1.03, 27.65], [0.98, 4.85, 27.01], [0.99, 0.19, 27.0], [2.04, 2.52, 26.23], [3.97, 6.3, 26.0], [4.45, 0.64, 25.99], [4.45, 4.41, 26.0], [4.92, 2.52, 25.87], [1.77, 6.29, 25.4], [2.95, 4.14, 24.86], [2.96, 0.89, 24.85], [0.4, 4.76, 24.17], [0.41, 0.28, 24.17], [4.27, 2.53, 23.74], [2.06, 6.28, 22.88], [1.67, 0.82, 22.71], [1.67, 4.24, 22.7], [1.54, 2.53, 23.45], [4.22, 6.3, 23.17], [3.66, 4.0, 22.12], [3.65, 1.04, 22.13]], "relaxed_positions_A": [[0.15, 1.26, 7.59], [5.03, 0.0, 8.42], [1.26, 0.0, 9.32], [1.26, 1.26, 10.21], [5.03, 1.26, 11.09], [0.0, 0.0, 11.98], [1.26, 0.0, 12.87], [1.26, 1.26, 13.76], [0.0, 1.26, 14.65], [0.0, 0.0, 15.54], [1.26, 0.0, 16.43], [1.27, 1.27, 17.32], [0.0, 1.27, 18.16], [5.02, 0.02, 18.97], [1.18, 0.02, 20.0], [0.82, 1.22, 20.88], [4.79, 1.26, 6.57], [1.15, 1.26, 7.34], [0.15, 3.78, 7.59], [5.03, 2.52, 8.42], [1.26, 2.52, 9.32], [1.26, 3.77, 10.21], [5.03, 3.77, 11.09], [0.0, 2.52, 11.98], [1.26, 2.52, 12.87], [1.26, 3.77, 13.76], [0.0, 3.77, 14.65], [0.0, 2.52, 15.54], [1.26, 2.52, 16.43], [1.27, 3.77, 17.32], [0.0, 3.75, 18.16], [0.0, 2.51, 19.06], [1.17, 2.52, 20.07], [0.82, 3.81, 20.87], [4.79, 3.78, 6.57], [1.15, 3.77, 7.34], [0.15, 6.29, 7.59], [5.03, 5.03, 8.42], [1.26, 5.03, 9.32], [1.26, 6.29, 10.21], [5.03, 6.29, 11.09], [0.0, 5.03, 11.98], [1.26, 5.03, 12.87], [1.26, 6.29, 13.76], [0.0, 6.29, 14.65], [0.0, 5.03, 15.54], [1.26, 5.03, 16.43], [1.27, 6.29, 17.31], [5.03, 6.29, 18.14], [5.03, 5.01, 18.98], [1.19, 5.02, 20.0], [0.7, 6.29, 20.56], [4.79, 6.29, 6.57], [1.15, 6.29, 7.34], [2.66, 1.26, 7.59], [2.51, 0.0, 8.42], [3.77, 0.0, 9.32], [3.78, 1.26, 10.21], [2.52, 1.26, 11.09], [2.52, 0.0, 11.98], [3.77, 0.0, 12.87], [3.77, 1.26, 13.76], [2.52, 1.26, 14.65], [2.52, 0.0, 15.54], [3.77, 0.0, 16.43], [3.77, 1.27, 17.32], [2.52, 1.26, 18.27], [2.52, 7.55, 19.19], [3.87, 0.01, 19.98], [4.21, 1.22, 20.85], [2.27, 1.26, 6.57], [3.67, 1.26, 7.34], [2.66, 3.78, 7.59], [2.51, 2.52, 8.42], [3.77, 2.52, 9.32], [3.78, 3.77, 10.21], [2.52, 3.77, 11.09], [2.52, 2.52, 11.98], [3.77, 2.52, 12.87], [3.77, 3.77, 13.76], [2.52, 3.77, 14.65], [2.52, 2.52, 15.54], [3.77, 2.52, 16.43], [3.76, 3.77, 17.32], [2.52, 3.77, 18.28], [2.51, 2.51, 19.23], [3.85, 2.52, 20.06], [4.21, 3.81, 20.85], [2.27, 3.78, 6.57], [3.67, 3.77, 7.34], [2.66, 6.29, 7.59], [2.51, 5.03, 8.42], [3.77, 5.03, 9.32], [3.78, 6.29, 10.21], [2.52, 6.29, 11.09], [2.52, 5.03, 11.98], [3.77, 5.03, 12.87], [3.77, 6.29, 13.76], [2.52, 6.29, 14.65], [2.52, 5.03, 15.54], [3.77, 5.03, 16.43], [3.76, 6.29, 17.31], [2.52, 6.29, 18.26], [2.52, 5.04, 19.19], [3.88, 5.02, 19.98], [4.32, 6.29, 20.7], [2.27, 6.29, 6.57], [3.67, 6.29, 7.34], [1.08, 4.55, 43.94], [1.08, 0.49, 43.94], [1.84, 2.52, 43.4], [3.93, 6.29, 43.28], [4.53, 0.52, 42.93], [4.53, 4.52, 42.93], [4.68, 2.52, 43.05], [1.83, 6.29, 42.77], [2.9, 4.0, 41.95], [2.89, 1.03, 41.95], [0.33, 4.78, 41.23], [0.33, 0.25, 41.23], [4.28, 2.52, 40.67], [2.44, 6.29, 40.45], [1.94, 0.61, 40.23], [1.94, 4.43, 40.23], [1.41, 2.52, 40.1], [4.56, 6.29, 39.77], [3.48, 3.99, 39.12], [3.48, 1.05, 39.12], [0.97, 4.8, 38.49], [0.97, 0.24, 38.49], [2.02, 2.52, 37.85], [3.89, 6.29, 37.61], [4.42, 0.63, 37.4], [4.42, 4.41, 37.4], [4.95, 2.52, 37.19], [1.78, 6.29, 36.95], [2.83, 4.01, 36.31], [2.83, 1.02, 36.32], [0.31, 4.8, 35.63], [0.31, 0.24, 35.64], [4.3, 2.52, 35.0], [2.43, 6.29, 34.76], [1.9, 0.63, 34.55], [1.9, 4.4, 34.55], [1.37, 2.52, 34.34], [4.54, 6.29, 34.1], [3.49, 4.01, 33.46], [3.49, 1.02, 33.46], [0.97, 4.8, 32.78], [0.97, 0.24, 32.78], [2.02, 2.52, 32.14], [3.89, 6.29, 31.91], [4.42, 0.63, 31.7], [4.42, 4.41, 31.7], [4.95, 2.52, 31.49], [1.78, 6.29, 31.25], [2.83, 4.01, 30.61], [2.83, 1.02, 30.61], [0.31, 4.8, 29.93], [0.31, 0.24, 29.93], [4.3, 2.52, 29.29], [2.43, 6.29, 29.05], [1.9, 0.63, 28.84], [1.9, 4.4, 28.84], [1.37, 2.52, 28.63], [4.54, 6.29, 28.4], [3.49, 4.01, 27.76], [3.49, 1.02, 27.76], [0.99, 4.86, 27.09], [0.99, 0.17, 27.09], [2.02, 2.52, 26.39], [3.88, 6.29, 26.12], [4.42, 0.63, 26.06], [4.42, 4.41, 26.06], [4.92, 2.52, 25.9], [1.73, 6.29, 25.45], [2.88, 4.08, 24.91], [2.88, 0.95, 24.91], [0.33, 4.77, 24.25], [0.33, 0.26, 24.25], [4.22, 2.52, 23.76], [2.03, 6.29, 22.98], [1.68, 0.78, 22.8], [1.68, 4.26, 22.8], [1.42, 2.52, 23.33], [4.19, 6.29, 23.19], [3.64, 4.0, 22.14], [3.64, 1.04, 22.13]], "largest_force_eV_per_A": 0.202}, "notes_on_the_results": {"warnings": ["Alone, the slab of C has states deep in its gap, as a face that isn't fully reconstructed does. Its bare levels, the dipole and the work may therefore be far from a real surface's, and so may the line-up where the crystals hardly bond."], "why_null": "Values of other_endings that aren't known to be sound are left out."}, "run_times": ["structure search with the learned potential PET-MAD and D3 (188 atoms): 781 s on 16 vCPUs (AMD EPYC).", "r²SCAN+rVV10 potentials and edges of a bulk crystal in our DFT code, 2 runs (2 to 20 atoms): 7 to 20 s each on 16 vCPUs (AMD EPYC, Intel Xeon).", "HSE06 band edges of a bulk crystal in our DFT code, 2 runs (2 to 20 atoms): 4 to 21 s each on 16 vCPUs (AMD EPYC).", "r²SCAN+rVV10 relaxation of a slab in our DFT code, 5 runs (80 to 188 atoms): 181 to 3,008 s each on 16 vCPUs (Intel Xeon).", "r²SCAN+rVV10 single point of a slab in our DFT code, 3 runs (80 to 188 atoms): 44 to 359 s each on 16 vCPUs (AMD EPYC, Intel Xeon).", "structure search with the learned potential PET-MAD and D3 (188 atoms): 901 s on 16 vCPUs (AMD EPYC).", "r²SCAN+rVV10 single point of a slab, with spin, in our DFT code, 4 runs (80 to 188 atoms): 97 to 362 s each on 16 vCPUs (AMD EPYC, Intel Xeon).", "r²SCAN+rVV10 single point of a slab in our DFT code, 2 runs (108 atoms): 38 to 49 s each on 8 vCPUs (AMD EPYC, Intel Xeon).", "potentials and band edges of a bulk crystal in our DFT code, in r²SCAN+rVV10, 2 runs (2 to 20 atoms): 4 to 26 s each on 16 vCPUs (Intel Xeon).", "r²SCAN+rVV10 relaxation of a slab in our DFT code (188 atoms): 1,243 s on 32 vCPUs (AMD EPYC).", "r²SCAN+rVV10 relaxation of a slab in our DFT code (108 atoms): 196 s on 8 vCPUs (AMD EPYC).", "r²SCAN+rVV10 relaxation of a slab in our DFT code (80 atoms): 86 s on 16 vCPUs (AMD EPYC).", "HSE06 band edges of C, at listed points and over the zone, in our DFT code (2 atoms): 6 s on 16 vCPUs (AMD EPYC).", "HSE06 band edges of YFeO₃, at listed points and over the zone, in our DFT code (20 atoms): 33 s on 16 vCPUs (AMD EPYC)."]}